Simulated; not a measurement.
{"series": "Local modes of C_i–H_i(0) across hosts", "what_changes": "the host", "about": "These values are gathered from the members' own records, and the series may have further members that aren't given here. A pair of members is compared in the methods that have both. The methods disagree on it if two put it in opposite orders, each by more than any stated margin, and it's otherwise too close to tell if one is within that margin. Signs are counted likewise. A percentage is null where the mean size is within the margin. Agreement between methods doesn't show that they're right.", "quantities": [{"quantity": "the harmonic wavenumber of the highest local vibrational mode of the defect's light atoms and their neighbours, in cm⁻¹", "methods_and_checks": ["Plane-wave PAW DFT in VASP, by finite displacements, in cells of 64 to 224 sites. Each method relaxes the defect itself, on one fixed lattice. A mode counts as local only outside the host's phonon bands, so a defect with none may still vibrate faster than one whose mode lies in a gap between them. Another method's value is for the mode that is highest in r²SCAN, though it may not be that method's own highest. It's r²SCAN's value times their ratio, which may be from a smaller cell or fewer k-points. A small v is a vacancy. For modes of H, r²SCAN passed a check against 43 measured lines, mostly stretches, in Si, Ge, III–V and II–VI compounds and oxides. Taking the anharmonic fundamental where one is given, it was 3.3% off on average and 12% at worst, and its changes between defects in one host were 15% off, with the right sign in all 61 that were over 3%. Ten of those stretches have only a harmonic value, which was 5% too high on average. With the same anharmonic shifts, HSE06 was about 4% off (mostly too high), PBEsol 6% (mostly too low) and RPBE 3%."], "members": [{"member": "4H-SiC", "note": "In r²SCAN it lies 205% above the host's phonon bands. The light atom with the largest share is H (93%), which is nearest to C at 1.09 Å.", "r²SCAN": 2919.0, "HSE06": 2939.0, "PBEsol": 2769.0, "RPBE": 2817.0}, {"member": "diamond", "note": "In r²SCAN it lies 181% above the host's phonon bands. The light atom with the largest share is H (94%), which is nearest to C at 1.01 Å.", "r²SCAN": 3793.0, "HSE06": 3822.0, "PBEsol": 3647.0, "RPBE": 3707.0}, {"member": "silicon", "note": "In r²SCAN it lies 467% above the host's phonon bands. The light atom with the largest share is H (93%), which is nearest to C at 1.10 Å.", "r²SCAN": 2946.0, "HSE06": 2953.0, "PBEsol": 2802.0, "RPBE": 2867.0}], "agreement": {"margin": 10.0, "all methods": {"on_each_member's_sign": {"agree": 3, "disagree": 0}, "on_each_pair's_order": {"agree": 3, "disagree": 0}}, "HSE06 against r²SCAN": {"on_each_member's_sign": {"agree": 3, "disagree": 0}, "on_each_pair's_order": {"agree": 3, "disagree": 0}, "mean_difference": 18.7, "mean_absolute_difference_as_percent_of_the_mean_size": 0.6, "mean_absolute_difference_in_changes_between_members_as_percent_of_their_mean_size": 2.5}, "PBEsol against r²SCAN": {"on_each_member's_sign": {"agree": 3, "disagree": 0}, "on_each_pair's_order": {"agree": 3, "disagree": 0}, "mean_difference": -147.0, "mean_absolute_difference_as_percent_of_the_mean_size": 4.6, "mean_absolute_difference_in_changes_between_members_as_percent_of_their_mean_size": 0.7}, "RPBE against r²SCAN": {"on_each_member's_sign": {"agree": 3, "disagree": 0}, "on_each_pair's_order": {"agree": 3, "disagree": 0}, "mean_difference": -89.0, "mean_absolute_difference_as_percent_of_the_mean_size": 2.8, "mean_absolute_difference_in_changes_between_members_as_percent_of_their_mean_size": 2.6}}}]}